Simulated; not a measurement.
{"material": "R-3m B₆As(10-11) on F-43m InAs(110)", "family": "junctions of semiconductors and insulators", "design": {"substrate": "InAs", "film": "B6As", "fit": 1}, "method": "One abrupt interface between two stoichiometric slabs in vacuum, at 0 K, with the film strained to the substrate. Indices are on the axes of each space group's standard setting. Each crystal was relaxed beforehand in r²SCAN+rVV10 in VASP. The learned potential PET-MAD ranked its faces and endings, and with D3 chose the arrangement, and but for magnetic metals and some other magnets set the film's thinning and inner displacements and each slab's far face, which DFT holds as they are. r²SCAN+rVV10 in our DFT code (PAW, 480 eV, dipole correction) relaxed up to 6 Å on each side of the interface, and the same atoms of each slab alone, for up to three pairs of endings. The values are those of the pair with the highest work of separation less the cost of its two cuts, which is the potential's less what the bare slabs gain in DFT. Band edges are those of the unstrained bulk crystals in HSE06, plus any spin–orbit shift from r²SCAN in VASP, lined up by the atoms' potentials in each slab's middle, and followed to the interface along any field there.", "check_against_measurements": {"summary": "The valence offsets were compared with published measurements on 103 pairs, whatever face was measured, and the conduction offsets on 40, many of them derived from measured gaps. They were 0.91 and 0.93 eV off (root mean square). Half of the valence offsets were within 0.38 eV, but 19 missed by over 1 eV, and the worst by 3.9 eV. Sorted afterwards, those with a face that is said to be made neutral by a partly filled plane, or with a warning of a field, did no better than predicting no change, and those with a gap of over 6 eV were about 1.2 eV off. The work and the dipole are unchecked. About a fifth of the library was added after this comparison: most of its magnets, ordered alloys and semimetals, every crystal of over 24 atoms, and those with Pr, Nd or a noble gas.", "properties": {"valence offset": {"bar": "missed, with a mean error in a change of 0.92 eV, against a bar of 0.35 and 1.76 for predicting no change", "least_change_taken_as_resolved": "0.95 eV"}, "conduction offset": {"bar": "missed, with a mean error in a change of 0.70 eV, against a bar of 0.35 and 1.42 for predicting no change", "least_change_taken_as_resolved": "0.95 eV"}}}, "known_limit": "Our DFT code often warns that a k-mesh, which is shifted off Γ, lacks the crystal's symmetry. For 107 bulk crystals with that warning, the HSE06 gaps were within 0.1 eV of VASP's. Its effect on the slabs is untested.", "warnings": ["Nothing tests how far the two crystals would react in time, or whether this interface could be grown. Other faces, endings or oxygen contents can give very different values."], "caution": "Some of these results are doubtful; see the notes after them.", "substrate": {"formula": "InAs", "space_group": "F-43m", "lattice_lengths_A": [6.088, 6.088, 6.088], "face": "(110)", "cells_in_the_ending": 1, "outer_planes_before_relaxing": "InAs, InAs at 2.2 Å", "on_the_relaxed_bare_face": "each element's outermost atom lies at a depth of 0.0 Å for As and 0.7 Å for In", "hse06_gap_eV": 0.29, "r2scan_rvv10_gap_without_spin_orbit_coupling_eV": 0.12, "spin_orbit_coupling_included": true, "bare_ionisation_energy_eV": 5.13, "bare_electron_affinity_eV": 4.84}, "film": {"formula": "B6As", "space_group": "R-3m", "lattice_lengths_A": [6.13, 6.13, 11.879], "face": "(10-11)", "cells_in_the_ending": 1, "outer_planes_before_relaxing": "As, B₂ at 0.5 Å, B₂ at 1.1 Å, B₄ at 1.9 Å", "on_the_relaxed_bare_face": "each element's outermost atom lies at a depth of 0.0 Å for As and 0.8 Å for B", "note": "The lattice lengths are the unstrained crystal's, and the bare levels the strained film's.", "hse06_gap_eV": 3.39, "r2scan_rvv10_gap_without_spin_orbit_coupling_eV": 2.84, "spin_orbit_coupling_included": true, "bare_ionisation_energy_eV": 7.08, "bare_electron_affinity_eV": 3.69}, "fit": "2 cells of B₆As(10-11) on 2 of InAs(110), with [1-210] along [001], in 52.4 Å² and 156 atoms; the film is strained by −0.7% and −0.8% in the plane and +0.4% along its normal", "values": {"valence_offset_eV": -1.03, "conduction_offset_eV": 2.07, "work_of_separation_J_per_m2": 1.8, "shortest_distance_across_A": 2.13, "interface_dipole_eV": 0.92, "alignment": "straddling (type I), with the lower conduction edge in InAs and the higher valence edge in InAs"}, "standard_errors": {}, "definitions": {"valence_offset_eV": "The film's valence edge less the substrate's.", "conduction_offset_eV": "The film's conduction edge less the substrate's.", "work_of_separation_J_per_m2": "The energy to part the interface into two relaxed slabs, with the film still strained.", "shortest_distance_across_A": "The shortest distance between an atom of the substrate and one of the film.", "interface_dipole_eV": "How far joining raises the film's levels against the substrate's, from where a common vacuum level puts them."}, "search": ["the learned potential PET-MAD, with D3's dispersion, relaxed 32 placings, and has a work of separation of 1.98 J/m² for this one", "InAs ends, before relaxing and in one cell of its face, in InAs, InAs at 2.2 Å", "B₆As ends, before relaxing and in one cell of its face, in As, B₂ at 0.5 Å, B₂ at 1.1 Å, B₄ at 1.9 Å"], "other_endings": [], "bonding": "shortest distance across 2.13 Å (B–As, the film's atom first); contacts within 1.17 times their covalent radii and 0.7 Å of both atoms' shortest: B–As 1.9 per nm² at 2.13 Å, B–In 1.9 per nm² at 2.27 Å, As–As 1.9 per nm² at 2.41 Å, As–In 1.9 per nm² at 2.61 Å", "structure": {"cell_A": [[0.0, 6.088, 0.0], [-8.609, 0.0, 0.0], [0.0, 0.0, 56.0]], "symbols": "In As In As In As In As In As In As In As In As In As In As In As In As In As In As In As In As In As In As In As In As In As In As As B B B B B B B B B B B B As As B B B B B B B B B B B B As As B B B B B B B B B B B B As As B B B B B B B B B B B B As As B B B B B B B B B B B B As As B B B B B B B B B B B B As As B B B B B B B B B B B B As As B B B B B B B B B B B B As", "substrate_atoms": 44, "positions_from_the_learned_potential_A": [[-4.3, 0.43, 7.55], [-2.15, 1.72, 6.82], [-2.14, 3.03, 9.13], [-4.3, 4.55, 9.25], [-4.3, 0.02, 11.41], [-2.15, 1.55, 11.35], [-2.15, 3.04, 13.52], [-4.3, 4.57, 13.52], [-0.0, 6.09, 15.68], [-2.15, 1.52, 15.68], [-2.15, 3.04, 17.83], [-0.0, 4.57, 17.83], [-4.3, 0.0, 19.98], [-2.15, 1.52, 19.98], [-2.15, 3.04, 22.13], [-4.3, 4.57, 22.13], [-4.31, 0.02, 24.27], [-2.15, 1.53, 24.29], [-2.21, 3.15, 26.39], [-4.34, 4.64, 26.46], [-4.38, 5.8, 28.82], [-2.21, 1.31, 28.25], [-8.61, 0.43, 7.55], [-6.45, 1.72, 6.82], [-6.45, 3.03, 9.13], [-8.6, 4.55, 9.25], [-8.61, 0.02, 11.41], [-6.45, 1.55, 11.35], [-6.46, 3.04, 13.52], [0.0, 4.57, 13.52], [-4.3, 6.09, 15.68], [-6.46, 1.52, 15.68], [-6.46, 3.04, 17.83], [-4.3, 4.57, 17.83], [0.0, 0.0, 19.98], [-6.46, 1.52, 19.98], [-6.46, 3.04, 22.13], [0.0, 4.57, 22.13], [-8.59, 0.05, 24.21], [-6.44, 1.55, 24.33], [-6.39, 3.04, 26.53], [-8.57, 4.48, 26.25], [-8.41, 0.12, 28.14], [-6.31, 1.59, 28.78], [-5.15, 5.06, 49.18], [-1.78, 5.06, 48.29], [-0.11, 5.06, 48.22], [-0.94, 0.44, 47.88], [-0.94, 3.6, 47.88], [-2.45, 4.07, 47.01], [-2.45, 6.05, 47.01], [-8.06, 6.01, 46.92], [-8.06, 4.11, 46.92], [-0.96, 3.67, 46.11], [-0.96, 0.37, 46.11], [-1.88, 5.06, 45.65], [-0.11, 5.06, 45.42], [-5.25, 5.06, 45.01], [-3.07, 5.06, 44.06], [-8.23, 5.06, 43.69], [-6.45, 5.06, 43.44], [-3.07, 3.4, 42.98], [-3.06, 0.64, 42.98], [-0.28, 4.12, 42.19], [-0.28, 6.01, 42.19], [-1.59, 2.96, 42.04], [-1.58, 1.08, 42.04], [-3.1, 0.64, 41.25], [-3.11, 3.4, 41.25], [-8.33, 5.07, 40.79], [-6.55, 5.06, 40.53], [-3.1, 5.06, 40.16], [-0.92, 5.06, 39.2], [-6.07, 5.06, 38.83], [-4.3, 5.06, 38.57], [-0.91, 3.4, 38.11], [-0.9, 0.64, 38.11], [-2.43, 1.07, 37.32], [-2.43, 2.96, 37.32], [-3.74, 6.01, 37.17], [-3.73, 4.12, 37.18], [-0.95, 0.64, 36.38], [-0.96, 3.4, 36.39], [-6.17, 5.07, 35.93], [-4.4, 5.06, 35.67], [-0.94, 5.06, 35.35], [-7.35, 5.06, 34.33], [-3.99, 5.06, 33.89], [-2.25, 5.05, 33.87], [-3.1, 0.36, 33.28], [-3.11, 3.67, 33.23], [-4.5, 4.12, 32.17], [-4.49, 6.02, 32.22], [-1.53, 6.03, 32.66], [-1.54, 4.1, 32.62], [-2.83, 3.69, 31.46], [-2.81, 0.39, 31.55], [-3.65, 5.11, 30.87], [-1.79, 5.08, 31.19], [-8.38, 5.06, 30.48], [-0.84, 2.01, 49.18], [-6.09, 2.02, 48.29], [-4.42, 2.02, 48.22], [-5.24, 3.48, 47.88], [-5.24, 0.55, 47.88], [-6.76, 1.03, 47.01], [-6.76, 3.01, 47.01], [-3.76, 2.97, 46.92], [-3.76, 1.07, 46.92], [-5.27, 0.62, 46.11], [-5.27, 3.41, 46.11], [-6.18, 2.02, 45.65], [-4.42, 2.02, 45.42], [-0.94, 2.02, 45.01], [-7.38, 2.02, 44.06], [-3.92, 2.02, 43.69], [-2.15, 2.02, 43.44], [-7.37, 0.35, 42.98], [-7.36, 3.68, 42.98], [-4.58, 1.07, 42.19], [-4.59, 2.96, 42.19], [-5.89, 6.01, 42.04], [-5.89, 4.12, 42.04], [-7.4, 3.69, 41.25], [-7.42, 0.36, 41.25], [-4.02, 2.02, 40.79], [-2.25, 2.02, 40.53], [-7.4, 2.02, 40.16], [-5.22, 2.02, 39.2], [-1.77, 2.02, 38.83], [-8.6, 2.02, 38.57], [-5.22, 0.35, 38.11], [-5.21, 3.68, 38.11], [-6.73, 4.12, 37.32], [-6.74, 6.01, 37.32], [-8.04, 2.96, 37.17], [-8.04, 1.08, 37.18], [-5.25, 3.69, 36.38], [-5.26, 0.36, 36.39], [-1.87, 2.02, 35.93], [-0.1, 2.02, 35.67], [-5.26, 2.02, 35.28], [-3.1, 2.02, 34.36], [-8.11, 2.03, 34.03], [-6.35, 2.03, 33.59], [-7.3, 3.42, 33.21], [-7.3, 0.64, 33.24], [-0.28, 1.09, 32.72], [-0.28, 2.95, 32.69], [-5.94, 2.99, 32.09], [-5.94, 1.04, 32.13], [-7.66, 0.59, 31.54], [-7.64, 3.41, 31.46], [-0.05, 2.0, 31.24], [-6.84, 1.98, 30.77], [-2.05, 2.02, 30.54]], "relaxed_positions_A": [[-4.3, 0.43, 7.55], [-2.15, 1.72, 6.82], [-2.14, 3.03, 9.13], [-4.3, 4.55, 9.25], [-4.3, 0.02, 11.41], [-2.15, 1.55, 11.35], [-2.15, 3.04, 13.52], [-4.3, 4.57, 13.52], [0.0, 6.09, 15.68], [-2.15, 1.52, 15.68], [-2.15, 3.04, 17.83], [0.0, 4.57, 17.83], [-4.3, 0.0, 19.98], [-2.15, 1.52, 19.98], [-2.15, 3.04, 22.13], [-4.3, 4.57, 22.13], [-4.31, 0.03, 24.26], [-2.15, 1.54, 24.29], [-2.2, 3.15, 26.4], [-4.34, 4.64, 26.44], [-4.37, 5.78, 28.82], [-2.21, 1.3, 28.26], [-8.61, 0.43, 7.55], [-6.45, 1.72, 6.82], [-6.45, 3.03, 9.13], [-8.6, 4.55, 9.25], [-8.61, 0.02, 11.41], [-6.45, 1.55, 11.35], [-6.46, 3.04, 13.52], [0.0, 4.57, 13.52], [-4.3, 6.09, 15.68], [-6.46, 1.52, 15.68], [-6.46, 3.04, 17.83], [-4.3, 4.57, 17.83], [0.0, 0.0, 19.98], [-6.46, 1.52, 19.98], [-6.46, 3.04, 22.13], [0.0, 4.57, 22.13], [-8.59, 0.04, 24.22], [-6.44, 1.55, 24.33], [-6.38, 3.03, 26.53], [-8.56, 4.5, 26.26], [-8.39, 0.14, 28.17], [-6.29, 1.61, 28.79], [-5.16, 5.05, 49.22], [-1.79, 5.06, 48.33], [-0.12, 5.06, 48.26], [-0.95, 0.43, 47.92], [-0.95, 3.59, 47.92], [-2.46, 4.07, 47.05], [-2.46, 6.05, 47.05], [-8.07, 6.01, 46.96], [-8.07, 4.11, 46.96], [-0.97, 3.66, 46.15], [-0.97, 0.36, 46.15], [-1.88, 5.06, 45.69], [-0.12, 5.06, 45.46], [-5.26, 5.06, 45.05], [-3.08, 5.06, 44.1], [-8.24, 5.06, 43.73], [-6.46, 5.06, 43.48], [-3.08, 3.39, 43.02], [-3.07, 0.63, 43.02], [-0.28, 4.11, 42.23], [-0.29, 6.0, 42.23], [-1.6, 2.96, 42.08], [-1.59, 1.07, 42.08], [-3.11, 0.64, 41.29], [-3.12, 3.39, 41.29], [-8.34, 5.06, 40.83], [-6.56, 5.06, 40.57], [-3.11, 5.06, 40.2], [-0.93, 5.06, 39.24], [-6.08, 5.06, 38.87], [-4.31, 5.06, 38.61], [-0.92, 3.39, 38.15], [-0.91, 0.63, 38.15], [-2.43, 1.07, 37.36], [-2.44, 2.96, 37.36], [-3.75, 6.0, 37.21], [-3.74, 4.11, 37.21], [-0.95, 0.64, 36.42], [-0.97, 3.39, 36.42], [-6.18, 5.06, 35.96], [-4.41, 5.06, 35.71], [-0.95, 5.05, 35.38], [-7.36, 5.06, 34.37], [-3.99, 5.05, 33.93], [-2.25, 5.04, 33.9], [-3.11, 0.35, 33.3], [-3.11, 3.67, 33.26], [-4.51, 4.11, 32.2], [-4.51, 6.01, 32.24], [-1.54, 6.02, 32.67], [-1.55, 4.09, 32.64], [-2.83, 3.69, 31.49], [-2.81, 0.38, 31.56], [-3.67, 5.1, 30.87], [-1.78, 5.08, 31.22], [-8.38, 5.05, 30.49], [-0.85, 2.01, 49.22], [-6.1, 2.01, 48.33], [-4.43, 2.01, 48.26], [-5.25, 3.48, 47.92], [-5.25, 0.55, 47.92], [-6.77, 1.02, 47.05], [-6.77, 3.0, 47.05], [-3.77, 2.97, 46.96], [-3.76, 1.06, 46.96], [-5.28, 0.62, 46.15], [-5.28, 3.41, 46.15], [-6.19, 2.01, 45.69], [-4.43, 2.01, 45.46], [-0.95, 2.01, 45.05], [-7.39, 2.01, 44.1], [-3.93, 2.01, 43.73], [-2.16, 2.01, 43.48], [-7.38, 0.35, 43.02], [-7.37, 3.68, 43.02], [-4.59, 1.07, 42.23], [-4.6, 2.96, 42.23], [-5.9, 6.0, 42.08], [-5.9, 4.11, 42.08], [-7.41, 3.68, 41.29], [-7.42, 0.35, 41.29], [-4.03, 2.02, 40.83], [-2.26, 2.01, 40.57], [-7.41, 2.01, 40.2], [-5.23, 2.01, 39.24], [-1.78, 2.01, 38.87], [-8.61, 2.01, 38.61], [-5.23, 0.35, 38.15], [-5.22, 3.68, 38.15], [-6.74, 4.11, 37.36], [-6.75, 6.0, 37.36], [-8.05, 2.96, 37.21], [-8.05, 1.07, 37.21], [-5.26, 3.68, 36.42], [-5.27, 0.35, 36.42], [-1.88, 2.02, 35.96], [-0.1, 2.01, 35.71], [-5.25, 2.02, 35.31], [-3.11, 2.02, 34.38], [-8.12, 2.02, 34.06], [-6.36, 2.02, 33.63], [-7.31, 3.41, 33.25], [-7.31, 0.63, 33.28], [-0.28, 1.09, 32.74], [-0.28, 2.94, 32.71], [-5.94, 2.99, 32.13], [-5.94, 1.04, 32.16], [-7.66, 0.58, 31.56], [-7.64, 3.4, 31.5], [-0.05, 2.0, 31.26], [-6.84, 1.98, 30.81], [-2.05, 2.01, 30.56]], "largest_force_eV_per_A": 0.014}, "notes_on_the_results": {"warnings": ["r²SCAN all but closes InAs's gap, so its edges are less sure.", "Alone, the slab of B₆As has states deep in its gap, as a face that isn't fully reconstructed does. Its bare levels, the dipole and the work may therefore be far from a real surface's, and so may the line-up where the crystals hardly bond.", "The joined cell has next to no gap in r²SCAN, so the offsets depend on how the states there are filled."]}, "run_times": ["structure search with the learned potential PET-MAD and D3 (156 atoms): 319 s on 16 vCPUs (AMD EPYC).", "r²SCAN+rVV10 potentials and edges of a bulk crystal in our DFT code, 2 runs (2 to 14 atoms): 4 to 6 s each on 16 vCPUs (AMD EPYC).", "HSE06 band edges of a bulk crystal in our DFT code, 2 runs (2 to 14 atoms): 6 to 7 s each on 16 vCPUs (AMD EPYC).", "r²SCAN+rVV10 relaxation of a slab in our DFT code, 3 runs (44 to 156 atoms): 39 to 277 s each on 16 vCPUs (AMD EPYC).", "r²SCAN+rVV10 single point of a slab in our DFT code, 3 runs (44 to 156 atoms): 24 to 384 s each on 16 vCPUs (AMD EPYC, Intel Xeon)."]}